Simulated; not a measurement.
{"formula": "LiGd2RhO6", "space_group": "P2_1/c", "property": "orbital make-up of the electronic states", "method": {"name": "r²SCAN, with Löwdin's projections of the states", "program": "our DFT code", "known_error": "In our tests on 61 crystals, our DFT code and VASP agreed within 0.05 eV on a centre and 1 point on a share nine times in ten, but another choice of orbitals often changes a share by 10 to 60% of itself, and typically moves a centre by 0.1 eV, or by 0.3 for an early metal's d and 0.7 for a metal's p."}, "notes": ["Our DFT code projects the states on free atoms' orbitals, made orthogonal by Löwdin's method, and our own script averages over energy, so counts and shares are approximate.", "A shell's centre is the mean energy of the middle 80% of its filled states, over all its element's atoms, and its marks are the means around their 10% and 90% points. Its count includes its share of the bonds, so a formally empty shell has one too.", "What a shell has below the lowest energy that is counted, as in the 2s bands of N, O and F, is left out, so its count can be short.", "r²SCAN puts Gd's filled 4f states about 3 eV too high, and its empty ones too low.", "Energies are from the Fermi level, and states are counted down to −12 eV. A shell may have gaps between its marks, so its centre is a mean and needn't be a level. Weight in a distant band can pull a mark far out, and the centre too.", "Densities of states are of both spins, and are converged to about 5%, except beside narrow peaks and in dips. Those at the Fermi level are averaged over about 0.1 eV, so beside a steep edge they take in its tail.", "The rest of the states lies in shells that aren't named, such as most elements' outer s, or in no orbital, as between the atoms. Most metals' empty p shells aren't projected on, so their neighbours' counts and shares take in part of that weight.", "The d shell of Gd is wide enough to take in part of the neighbours' states, so its weight in the filled states and at the Fermi level can be too high.", "These states are calculated without spin–orbit coupling, which would split Gd 4f.", "The remaining notes are on the crystal's structure and ground state.", "Without a U, r²SCAN can turn an insulating oxide or halide with moments into a metal.", "r²SCAN can give a metal moments that are too large, or that the real one lacks, and can choose the wrong order."], "caution": "The crystal's structure or ground state is in some doubt; see the notes after the results.", "structure": {"cell": {"a": 5.286, "b": 5.703, "c": 9.143, "beta": 124}, "sites": [["Li", "2a", 0, 0, 0], ["Gd", "4e", 0.2266, 0.0796, 0.7457], ["Rh", "2d", 0.5, 0, 0.5], ["O", "4e", 0.141, 0.1834, 0.448], ["O", "4e", 0.2749, 0.7105, 0.4452], ["O", "4e", 0.3579, 0.0348, 0.2508]], "relaxed_in": "r²SCAN", "starting_structure": "a guess, made by putting other elements into another crystal's structure, and relaxing or resizing it with learned potentials"}, "values": {"filled_shells": {"Gd 5d": {"electrons_per_atom": 1.2, "centre_eV": -3.51, "lower_mark_eV": -5.7, "upper_mark_eV": -1.5}, "Gd 4f": {"electrons_per_atom": 7.1, "centre_eV": -3.15, "lower_mark_eV": -3.5, "upper_mark_eV": -2.6}, "Rh 4d": {"electrons_per_atom": 6.7, "centre_eV": -4.41, "lower_mark_eV": -6.1, "upper_mark_eV": -0.6}, "O 2p": {"electrons_per_atom": 4.9, "centre_eV": -2.94, "lower_mark_eV": -5.5, "upper_mark_eV": -1.2}}, "states_at_the_fermi_level_per_eV_per_atom": 0.19, "mean_states_per_eV_per_atom_in_ranges_from_the_fermi_level": {"−1.5 to 0 eV": 0.47, "−0.3 to 0 eV": 0.27, "0 to 0.3 eV": 0.37, "0 to 1.5 eV": 0.13}, "shares_at_the_fermi_level_percent": {"Rh 4d": 48, "O 2p": 44, "Gd 5d": 4, "Gd 4f": 1, "the rest": 3}, "states_at_the_fermi_level_per_eV_per_atom_of_its_element": {"Gd 5d": 0.038, "Gd 4f": 0.01, "Rh 4d": 0.92, "O 2p": 0.14}}, "ground_state": {"method": "r²SCAN", "program": "our DFT code", "energy_above_hull_meV_per_atom": 5, "magnetic_order": "ferrimagnetic", "kind_of_order_is_decided_in_this_method": false}, "notes_on_the_results": {"notes": ["Within 1.5 eV of the Fermi level the density of states, per eV and atom and averaged over about 0.1 eV, is highest (0.93) at −1.10 eV. Within 1.5 eV of the Fermi level it is lowest (0.000) at the upper end of that range.", "The remaining notes are on the crystal's structure and ground state.", "The magnetic order is undecided, since the lowest states are too close to rank with confidence.", "The ground state leaves out spin–orbit coupling, which is strong on Rh, and can change or remove the moments, and with them the order and any gap."]}, "run_times": {"this_property": ["Our DFT code, r²SCAN single point with density of states (20 atoms, 210 k-points, 1,404-point k-mesh for the density of states, spin-polarised): 6.4 min on 16 vCPUs (Intel Xeon)."]}}